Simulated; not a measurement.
{"formula": "YHfGe4", "space_group": "Amm2", "property": "plasma frequency and Fermi velocity", "method": {"name": "r²SCAN", "program": "The DFT code and BoltzTraP2 26.3.1", "known_error": "In our tests on 28 metals, its plasma frequencies missed the measured ones by 13% in the median and were mostly too high, most of all in the magnets Fe and FeSn, at 1.7 and 2.6 times the measured."}, "notes": ["BoltzTraP2 interpolated the bands from 2008 irreducible k-points. The sums over the Fermi surface are at 300 K, without spin–orbit coupling. The plasma frequency is Drude's, unscreened. All electrons are taken to have one mean free path λ, which isn't calculated. Correlations that make electrons heavier are left out."], "values": {"plasma_frequency_eV": 4.14, "rms_fermi_velocity_1e5_m_per_s": 7.24, "resistivity_times_mean_free_path_1e-16_ohm_m2": 22.5, "lowest_plasma_frequency_eV": 2.3, "highest_plasma_frequency_eV": 4.93, "resistivity_times_mean_free_path_along_best_axis_1e-16_ohm_m2": 15.7, "resistivity_times_mean_free_path_along_worst_axis_1e-16_ohm_m2": 55.8}, "structure": {"cell": {"a": 3.795, "b": 3.873, "c": 15.929}, "sites": [["Y", "2a", 0, 0, 0], ["Hf", "2b", 0.5, 0, 0.2153], ["Ge", "2a", 0, 0, 0.3533], ["Ge", "2a", 0, 0, 0.6716], ["Ge", "2b", 0.5, 0, 0.5674], ["Ge", "2b", 0.5, 0, 0.85]], "relaxed_in": "r²SCAN", "starting_structure": "a guess, made by putting other elements into another crystal's structure, and relaxing or resizing it with learned potentials"}, "ground_state": {"method": "r²SCAN", "program": "dft", "energy_above_hull_meV_per_atom": 1, "magnetic_order": "none"}, "notes_on_the_results": {"notes": ["The plasma frequency is 4.93 eV along a, 4.67 along b and 2.30 along c, with a root mean square of 4.14. On their own k-mesh, these sums have 0.24 states per eV and atom at the Fermi level.", "The resistivity times λ is 15.7 × 10⁻¹⁶ Ω m² along a, 19.4 along b and 55.8 along c, with a harmonic mean of 22.5."]}, "run_times": {"this_property": ["r²SCAN single point with band energies (6 atoms, 384 k-points, bands at 116 k-points): 26 s on 4 vCPUs (AMD EPYC).", "r²SCAN single point with band energies, 6 runs (6 atoms, 384 k-points): from 12 s (bands at 290 k-points) to 32 s (bands at 2,008 k-points) on 16 vCPUs (AMD EPYC), summing to 1.7 min.", "BoltzTraP2, band interpolation and Boltzmann transport, 4 runs (6 atoms, 4 bands): from 8 s (116 irreducible k-points) to 28 s (2,008 irreducible k-points) on 4 vCPUs (AMD EPYC), summing to 54 s.", "Together these used 33 vCPU-minutes."]}}